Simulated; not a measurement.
{"material": "P6₃/mmc PdTe(10-10) on P4/nmm BaHfN₂(001)", "family": "metals on semiconductors and insulators", "design": {"substrate": "BaHfN2", "film": "PdTe", "fit": 1}, "method": "One abrupt interface between two stoichiometric slabs in vacuum, at 0 K, with the film strained to the substrate. Indices are on the axes of each space group's standard setting. Each crystal was relaxed beforehand in r²SCAN+rVV10 in VASP. The learned potential PET-MAD ranked its faces and endings, and with D3 chose the arrangement, and but for magnetic metals and some other magnets set the film's thinning and inner displacements and each slab's far face, which DFT holds as they are. r²SCAN+rVV10 in our DFT code (PAW, 480 eV, dipole correction) relaxed up to 6 Å on each side of the interface, and the same atoms of each slab alone, for up to three pairs of endings. The values are those of the pair with the highest work of separation less the cost of its two cuts, which is the potential's less what the bare slabs gain in DFT. Band edges are those of the unstrained bulk crystals in HSE06, plus any spin–orbit shift from r²SCAN in VASP, lined up by the atoms' potentials in each slab's middle, and followed to the interface along any field there.", "check_against_measurements": {"summary": "The barriers were compared with published measurements on 249 pairs, whatever face was measured and with a pair's two barriers related by its measured gap, and were 0.45 eV off for electrons and 0.53 for holes (root mean square), with the largest misses on wide gaps. Their differences between two substrates under one metal beat predicting none, though for electrons only narrowly without the gaps of over 5 eV, but those between two metals on one substrate didn't: they were 0.44 eV off against 0.38, though 70% of those measured at 0.2 eV or more had the right sign. The works were compared with those of 62 pairs, mostly from liquid drops on ceramics or glass and then raised by 28% (the median by which the solid metals' calculated surface energies exceed their liquids' measured surface tensions), and were 0.76 J/m² too high on average, most of all on nitrides, SiC and diamond, and their differences were worse than predicting none (1.04 against 0.54 J/m²). The dipole is unchecked. Where two metals' barriers were calculated to differ by 0.65 eV or more, the measured difference was typically a third of that, so a ranking of metals is the calculation's, and may not hold in real contacts. The 25 electron barriers that were calculated at 0.6 eV or less, with 1.5 eV or more for holes, were 0.5 eV too low on average. About a fifth of the library was added after this comparison: most of its magnets, ordered alloys and semimetals, every crystal of over 24 atoms, and those with Pr, Nd or a noble gas. Eleven electron barriers with those metals, seven of them Cr's, were then 0.77 eV off, or 0.43 without Cr on BN, which was 2.2 eV too low. Three more were stopped unfinished.", "properties": {"electron barrier": {"bar": "missed, with an error in a change of substrate of 0.63 eV, against a bar of 0.40 and 1.31 for predicting no change", "least_change_taken_as_resolved": "0.65 eV"}, "hole barrier": {"bar": "missed, with an error in a change of substrate of 0.80 eV, against a bar of 0.40 and 1.71 for predicting no change", "least_change_taken_as_resolved": "0.8 eV"}}, "failed": {"a barrier's change between two metals on one substrate": "an error of 0.44 eV, against a bar of 0.40 and 0.38 for predicting no change", "work of separation": "an error in a change of 1.04 J/m², against a bar of 0.45 and 0.54 for predicting no change"}}, "known_limit": "Against measurements of liquid metals on crystals with a gap, this method's works of separation did worse than predicting no change. They are those of ideal, clean faces, and can be many times the measured ones, above all on diamond, SiC and nitrides.", "warnings": ["Nothing tests how far the two crystals would react in time, or whether this interface could be grown. Other faces, endings or oxygen contents can give very different values."], "caution": "Some of these results are doubtful; see the notes after them.", "substrate": {"formula": "BaHfN2", "space_group": "P4/nmm", "lattice_lengths_A": [4.123, 4.123, 8.356], "face": "(001)", "cells_in_the_ending": 1, "outer_planes_before_relaxing": "BaN, Hf at 2.2 Å, N₂ at 2.9 Å", "on_the_relaxed_bare_face": "each element's outermost atom lies at a depth of 0.0 Å for Ba, 0.3 Å for N and 2.2 Å for Hf", "hse06_gap_eV": 2.14, "r2scan_rvv10_gap_without_spin_orbit_coupling_eV": 1.6, "spin_orbit_coupling_included": true, "bare_ionisation_energy_eV": 2.52, "bare_electron_affinity_eV": 0.37}, "film": {"formula": "PdTe", "space_group": "P6_3/mmc", "lattice_lengths_A": [4.17, 4.17, 5.708], "face": "(10-10)", "cells_in_the_ending": 1, "outer_planes_before_relaxing": "Te, Pd₂ at 1.2 Å, Te at 2.4 Å", "on_the_relaxed_bare_face": "each element's outermost atom lies at a depth of 0.0 Å for Te and 1.2 Å for Pd", "note": "The lattice lengths are the unstrained crystal's, and the bare levels the strained film's.", "bare_work_function_eV": 4.94}, "fit": "3 cells of PdTe(10-10) on 4 of BaHfN₂(001), with [1-210] along [100], in 68.0 Å² and 144 atoms; the film is strained by −1.1% and −3.7% in the plane and +3.1% along its normal", "values": {"electron_barrier_eV": 1.74, "hole_barrier_eV": 0.4, "work_of_separation_J_per_m2": 0.96, "shortest_distance_across_A": 2.05, "interface_dipole_eV": 2.83}, "standard_errors": {"electron_barrier_eV": 0.2, "hole_barrier_eV": 0.2, "interface_dipole_eV": 0.2}, "definitions": {"electron_barrier_eV": "The substrate's conduction edge less the Fermi level.", "hole_barrier_eV": "The Fermi level less the substrate's valence edge.", "work_of_separation_J_per_m2": "The energy to part the interface into two relaxed slabs, with the film still strained.", "shortest_distance_across_A": "The shortest distance between an atom of the substrate and one of the film.", "interface_dipole_eV": "How far joining raises the film's levels against the substrate's, from where a common vacuum level puts them.", "standard_errors": "Rough allowances for tied endings, a field in a slab, charge in r²SCAN's bands or a semimetal's gap on the k-mesh. They aren't statistical, and leave out the method's own error."}, "search": ["the learned potential PET-MAD, with D3's dispersion, relaxed 32 placings, and has a work of separation of 0.95 J/m² for this one", "BaHfN₂ ends, before relaxing and in one cell of its face, in BaN, Hf at 2.2 Å, N₂ at 2.9 Å", "PdTe ends, before relaxing and in one cell of its face, in Te, Pd₂ at 1.2 Å, Te at 2.4 Å"], "other_endings": [], "bonding": "shortest distance across 2.05 Å (Te–N, the film's atom first); contacts within 1.17 times their covalent radii and 0.7 Å of both atoms' shortest: Te–N 1.5 per nm² at 2.05 Å, Pd–Ba 8.8 per nm² at 3.32–3.94 Å, Te–Ba 5.9 per nm² at 3.50–3.52 Å", "structure": {"cell_A": [[4.123, 0.0, 0.0], [0.0, 16.491, 0.0], [0.0, 0.0, 53.76]], "symbols": "Ba N Hf N N Hf N Ba Ba N Hf N N Hf N Ba Ba N Hf N N Hf N Ba Ba N Hf N N Hf N Ba Ba N Hf N N Hf N Ba Ba N Hf N N Hf N Ba Ba N Hf N N Hf N Ba Ba N Hf N N Hf N Ba Ba N Hf N N Hf N Ba Ba N Hf N N Hf N Ba Ba N Hf N N Hf N Ba Ba N Hf N N Hf N Ba Te Pd Pd Te Te Pd Pd Te Te Pd Pd Te Te Pd Pd Te Te Pd Pd Te Te Pd Pd Te Te Pd Pd Te Te Pd Pd Te Te Pd Pd Te Te Pd Pd Te Te Pd Pd Te Te Pd Pd Te", "substrate_atoms": 96, "positions_from_the_learned_potential_A": [[0.0, 2.06, 7.46], [2.05, 16.48, 7.8], [2.06, 16.49, 9.77], [0.0, 16.49, 10.49], [2.06, 2.06, 10.49], [0.0, 2.06, 11.2], [0.0, 2.06, 13.18], [2.06, 0.0, 13.4], [0.0, 2.06, 15.93], [2.06, 0.0, 16.15], [2.06, 0.0, 18.13], [0.0, 0.0, 18.84], [2.06, 2.06, 18.84], [0.0, 2.06, 19.55], [0.0, 2.06, 21.53], [2.06, 0.0, 21.75], [0.0, 2.06, 24.28], [2.06, 0.0, 24.5], [2.06, 0.05, 26.5], [0.0, 0.08, 27.19], [2.06, 2.07, 27.35], [0.0, 2.07, 28.08], [4.11, 2.07, 30.12], [2.06, 16.02, 30.54], [0.0, 6.18, 7.46], [2.05, 4.12, 7.8], [2.06, 4.12, 9.77], [0.0, 4.12, 10.49], [2.06, 6.18, 10.49], [0.0, 6.18, 11.2], [0.0, 6.18, 13.18], [2.06, 4.12, 13.4], [0.0, 6.18, 15.93], [2.06, 4.12, 16.15], [2.06, 4.12, 18.13], [0.0, 4.12, 18.84], [2.06, 6.18, 18.84], [0.0, 6.18, 19.55], [0.0, 6.18, 21.53], [2.06, 4.12, 21.75], [0.0, 6.18, 24.28], [2.06, 4.12, 24.5], [2.06, 4.08, 26.5], [0.0, 4.05, 27.18], [2.06, 6.14, 27.13], [0.0, 6.15, 27.87], [4.11, 6.14, 29.8], [2.05, 4.62, 30.6], [0.0, 10.3, 7.46], [2.05, 8.24, 7.8], [2.06, 8.24, 9.77], [0.0, 8.24, 10.49], [2.06, 10.3, 10.49], [0.0, 10.31, 11.2], [0.0, 10.31, 13.18], [2.06, 8.25, 13.4], [0.0, 10.31, 15.93], [2.06, 8.25, 16.15], [2.06, 8.25, 18.13], [0.0, 8.25, 18.84], [2.06, 10.31, 18.84], [0.0, 10.31, 19.55], [0.0, 10.31, 21.53], [2.06, 8.25, 21.75], [0.0, 10.31, 24.28], [2.06, 8.25, 24.5], [2.06, 8.23, 26.47], [0.0, 8.22, 27.15], [2.07, 10.31, 27.12], [0.01, 10.31, 27.83], [0.01, 10.32, 29.76], [2.12, 8.4, 30.25], [0.0, 14.43, 7.46], [2.05, 12.36, 7.8], [2.06, 12.37, 9.77], [0.0, 12.37, 10.49], [2.06, 14.43, 10.49], [0.0, 14.43, 11.2], [0.0, 14.43, 13.18], [2.06, 12.37, 13.4], [0.0, 14.43, 15.93], [2.06, 12.37, 16.15], [2.06, 12.37, 18.13], [0.0, 12.37, 18.84], [2.06, 14.43, 18.84], [0.0, 14.43, 19.55], [0.0, 14.43, 21.53], [2.06, 12.37, 21.75], [0.0, 14.43, 24.28], [2.06, 12.37, 24.5], [2.06, 12.39, 26.47], [0.0, 12.39, 27.14], [2.06, 14.48, 27.12], [0.0, 14.46, 27.86], [4.12, 14.48, 29.79], [2.1, 12.23, 30.26], [2.12, 15.83, 46.3], [0.06, 0.69, 45.05], [0.06, 14.47, 45.05], [2.12, 13.08, 43.95], [0.05, 15.83, 42.58], [2.11, 0.72, 41.38], [2.11, 14.46, 41.38], [0.05, 13.09, 40.14], [2.11, 15.84, 38.91], [0.04, 0.71, 37.53], [0.05, 14.49, 37.75], [2.11, 13.19, 36.52], [0.04, 16.01, 34.99], [2.09, 0.73, 33.57], [2.1, 14.52, 34.02], [0.04, 13.09, 32.92], [2.12, 10.33, 46.3], [0.06, 11.69, 45.05], [0.06, 8.97, 45.05], [2.12, 7.58, 43.95], [0.05, 10.34, 42.58], [2.11, 11.72, 41.38], [2.11, 8.96, 41.38], [0.05, 7.59, 40.14], [2.11, 10.34, 38.91], [0.05, 11.73, 37.66], [0.05, 8.96, 37.69], [2.11, 7.52, 36.52], [0.05, 10.33, 35.22], [2.11, 11.72, 34.13], [2.11, 8.93, 34.13], [0.06, 7.55, 32.91], [2.12, 4.83, 46.3], [0.06, 6.19, 45.05], [0.06, 3.47, 45.05], [2.12, 2.09, 43.95], [0.05, 4.84, 42.58], [2.11, 6.22, 41.38], [2.11, 3.46, 41.38], [0.05, 2.09, 40.14], [2.11, 4.84, 38.91], [0.05, 6.18, 37.71], [0.04, 3.45, 37.6], [2.1, 2.11, 36.32], [0.06, 4.71, 35.06], [2.12, 6.13, 33.99], [2.11, 3.4, 33.74], [0.01, 2.07, 32.2]], "relaxed_positions_A": [[0.0, 2.06, 7.46], [2.05, 16.48, 7.8], [2.06, 16.49, 9.77], [0.0, 16.49, 10.49], [2.06, 2.06, 10.49], [0.0, 2.06, 11.2], [0.0, 2.06, 13.18], [2.06, 0.0, 13.4], [0.0, 2.06, 15.93], [2.06, 0.0, 16.15], [2.06, 0.0, 18.13], [0.0, 0.0, 18.84], [2.06, 2.06, 18.84], [0.0, 2.06, 19.55], [0.0, 2.06, 21.53], [2.06, 0.0, 21.75], [0.0, 2.06, 24.28], [2.06, 0.0, 24.5], [2.06, 0.04, 26.5], [0.0, 0.07, 27.21], [2.06, 2.06, 27.35], [0.0, 2.06, 28.06], [4.12, 2.05, 30.12], [2.06, 16.05, 30.44], [0.0, 6.18, 7.46], [2.05, 4.12, 7.8], [2.06, 4.12, 9.77], [0.0, 4.12, 10.49], [2.06, 6.18, 10.49], [0.0, 6.18, 11.2], [0.0, 6.18, 13.18], [2.06, 4.12, 13.4], [0.0, 6.18, 15.93], [2.06, 4.12, 16.15], [2.06, 4.12, 18.13], [0.0, 4.12, 18.84], [2.06, 6.18, 18.84], [0.0, 6.18, 19.55], [0.0, 6.18, 21.53], [2.06, 4.12, 21.75], [0.0, 6.18, 24.28], [2.06, 4.12, 24.5], [2.06, 4.09, 26.5], [0.0, 4.06, 27.21], [2.06, 6.14, 27.15], [0.0, 6.16, 27.86], [4.12, 6.16, 29.81], [2.06, 4.59, 30.48], [0.0, 10.3, 7.46], [2.05, 8.24, 7.8], [2.06, 8.24, 9.77], [0.0, 8.24, 10.49], [2.06, 10.3, 10.49], [0.0, 10.31, 11.2], [0.0, 10.31, 13.18], [2.06, 8.25, 13.4], [0.0, 10.31, 15.93], [2.06, 8.25, 16.15], [2.06, 8.25, 18.13], [0.0, 8.25, 18.84], [2.06, 10.31, 18.84], [0.0, 10.31, 19.55], [0.0, 10.31, 21.53], [2.06, 8.25, 21.75], [0.0, 10.31, 24.28], [2.06, 8.25, 24.5], [2.06, 8.23, 26.46], [0.0, 8.22, 27.15], [2.07, 10.31, 27.12], [0.01, 10.31, 27.82], [0.01, 10.31, 29.76], [2.1, 8.42, 30.19], [0.0, 14.43, 7.46], [2.05, 12.36, 7.8], [2.06, 12.37, 9.77], [0.0, 12.37, 10.49], [2.06, 14.43, 10.49], [0.0, 14.43, 11.2], [0.0, 14.43, 13.18], [2.06, 12.37, 13.4], [0.0, 14.43, 15.93], [2.06, 12.37, 16.15], [2.06, 12.37, 18.13], [0.0, 12.37, 18.84], [2.06, 14.43, 18.84], [0.0, 14.43, 19.55], [0.0, 14.43, 21.53], [2.06, 12.37, 21.75], [0.0, 14.43, 24.28], [2.06, 12.37, 24.5], [2.06, 12.38, 26.46], [0.0, 12.39, 27.14], [2.06, 14.47, 27.14], [0.0, 14.45, 27.86], [4.12, 14.45, 29.8], [2.09, 12.2, 30.2], [2.11, 15.82, 46.25], [0.05, 0.69, 44.99], [0.05, 14.46, 44.99], [2.11, 13.08, 43.9], [0.04, 15.83, 42.52], [2.1, 0.72, 41.33], [2.11, 14.45, 41.33], [0.04, 13.08, 40.08], [2.1, 15.83, 38.86], [0.04, 0.71, 37.5], [0.04, 14.48, 37.68], [2.1, 13.18, 36.49], [0.03, 16.04, 34.95], [2.09, 0.73, 33.54], [2.1, 14.51, 34.06], [0.04, 13.11, 32.9], [2.11, 10.33, 46.25], [0.05, 11.68, 44.99], [0.05, 8.97, 44.99], [2.11, 7.58, 43.9], [0.04, 10.33, 42.52], [2.1, 11.71, 41.33], [2.11, 8.95, 41.33], [0.04, 7.59, 40.08], [2.1, 10.34, 38.86], [0.04, 11.71, 37.59], [0.04, 8.96, 37.61], [2.1, 7.51, 36.49], [0.04, 10.33, 35.15], [2.1, 11.72, 34.09], [2.1, 8.95, 34.09], [0.04, 7.56, 32.89], [2.11, 4.83, 46.25], [0.05, 6.19, 44.99], [0.05, 3.47, 44.99], [2.11, 2.08, 43.9], [0.04, 4.84, 42.52], [2.1, 6.22, 41.33], [2.11, 3.46, 41.33], [0.04, 2.09, 40.08], [2.1, 4.84, 38.86], [0.04, 6.18, 37.65], [0.04, 3.46, 37.54], [2.1, 2.1, 36.31], [0.04, 4.67, 34.99], [2.1, 6.15, 34.04], [2.1, 3.43, 33.69], [0.02, 2.07, 32.17]], "largest_force_eV_per_A": 0.018}, "notes_on_the_results": {"warnings": ["The Fermi level has reached r²SCAN's own valence band, whose carriers hold it back, so the barriers are less sure. The edges are read just behind the relaxed atoms."]}, "run_times": ["structure search with the learned potential PET-MAD and D3 (144 atoms): 170 s on 16 vCPUs (Intel Xeon).", "r²SCAN+rVV10 potentials and edges of a bulk crystal in our DFT code (8 atoms): 6 s on 16 vCPUs (AMD EPYC).", "HSE06 band edges of a bulk crystal in our DFT code (8 atoms): 8 s on 16 vCPUs (Intel Xeon).", "r²SCAN+rVV10 relaxation of a slab in our DFT code, 3 runs (48 to 144 atoms): 75 to 1,247 s each on 16 vCPUs (Intel Xeon).", "r²SCAN+rVV10 single point of a slab in our DFT code, 3 runs (48 to 144 atoms): 82 to 538 s each on 16 vCPUs (AMD EPYC)."]}